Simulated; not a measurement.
{"formula": "Y3Nb3Ru10B4", "space_group": "Amm2", "property": "plasma frequency and Fermi velocity", "method": {"name": "r²SCAN", "program": "The DFT code and BoltzTraP2 26.3.1", "known_error": "In our tests on 28 metals, its plasma frequencies missed the measured ones by 13% in the median and were mostly too high, most of all in the magnets Fe and FeSn, at 1.7 and 2.6 times the measured."}, "notes": ["BoltzTraP2 interpolated the bands from 2220 irreducible k-points. The sums over the Fermi surface are at 300 K, without spin–orbit coupling. The plasma frequency is Drude's, unscreened. All electrons are taken to have one mean free path λ, which isn't calculated. Correlations that make electrons heavier are left out."], "values": {"plasma_frequency_eV": 3.25, "rms_fermi_velocity_1e5_m_per_s": 3.36, "resistivity_times_mean_free_path_1e-16_ohm_m2": 17.2, "lowest_plasma_frequency_eV": 2.74, "highest_plasma_frequency_eV": 3.92, "resistivity_times_mean_free_path_along_best_axis_1e-16_ohm_m2": 11.4, "resistivity_times_mean_free_path_along_worst_axis_1e-16_ohm_m2": 24.0}, "structure": {"cell": {"a": 3.097, "b": 13.556, "c": 13.489}, "sites": [["Y", "2a", 0, 0, 0], ["Y", "4d", 0, 0.1754, 0.3263], ["Nb", "2a", 0, 0, 0.6506], ["Nb", "4d", 0, 0.2481, 0.0752], ["Ru", "2b", 0.5, 0, 0.3301], ["Ru", "2b", 0.5, 0, 0.8153], ["Ru", "4e", 0.5, 0.101, 0.5122], ["Ru", "4e", 0.5, 0.1058, 0.1506], ["Ru", "4e", 0.5, 0.1698, 0.7143], ["Ru", "4e", 0.5, 0.1743, 0.9294], ["B", "2a", 0, 0, 0.2073], ["B", "2a", 0, 0, 0.4495], ["B", "4d", 0, 0.1209, 0.8228]], "relaxed_in": "r²SCAN", "starting_structure": "a guess, made by putting other elements into another crystal's structure, and relaxing or resizing it with learned potentials"}, "ground_state": {"method": "r²SCAN", "program": "dft", "energy_above_hull_meV_per_atom": 0, "magnetic_order": "none"}, "notes_on_the_results": {"notes": ["The plasma frequency is 3.92 eV along a, 2.95 along b and 2.74 along c, with a root mean square of 3.25. On their own k-mesh, these sums have 0.51 states per eV and atom at the Fermi level.", "The resistivity times λ is 11.4 × 10⁻¹⁶ Ω m² along a, 22.1 along b and 24.0 along c, with a harmonic mean of 17.2."]}, "run_times": {"this_property": ["r²SCAN single point with band energies, 12 runs (20 atoms, 144 k-points): from 18 s (bands at 59 k-points) to 2.7 min (bands at 740 k-points) on 16 vCPUs, summing to 14 min.", "BoltzTraP2, band interpolation and Boltzmann transport, 5 runs (20 atoms, 11 bands): from 2 s (59 irreducible k-points) to 27 s (2,220 irreducible k-points) on 4 vCPUs (AMD EPYC), summing to 40 s.", "Together these used 3.8 vCPU-hours."]}}